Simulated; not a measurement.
{"title": "Ordered monolayers of R–SO₃H (R = octyl) on bare α-Al₂O₃(0001)", "method": "Plane-wave PAW DFT in VASP 6.6.1, at 0 K with no vibrations. rev-vdW-DF2 relaxed the structures, and r²SCAN+rVV10, optB88-vdW and BEEF-vdW are single points on those. The three vdW-DFs use VASP's recommended PAW datasets at 500 eV, and r²SCAN+rVV10 harder ones at 600 eV. The single points have real-space projectors, a dipole correction and on a metal a finer mesh of k-points than the relaxations. Smearing is Gaussian, of 0.15 eV on a metal and otherwise 0.03, and energies are extrapolated to none. At each density, rigid molecules with extended chains were packed from random starts, the learned potential PET-MAD-S with D3 relaxed and varied the best of those, and DFT relaxed the lowest few. The free molecule is the lowest of up to four conformers, with its chain extended. A second search on the potential began from the lowest arrangements of the heads and their protons that it had found with ethyl tails. Where a layer seemed to lie too high it had a further start, which was built from a like layer with another tail or on a like face, or came from a longer search on the potential.", "known_errors": "This kind of calculation missed our marks against measured monolayers, each of which was compared at its measured density, or else at the one with the lowest energy per molecule. For 33 layers the change of work function was off by 0.5 to 0.6 eV (69 to 87%, by the functional), mostly too negative, which is about as poor as guessing one value. Only 8 of those were measured from a clean face, and there rev-vdW-DF2 was off by 0.4 eV (56%). The tilts of 22 were off by 23° (109%), mostly too large. The thicknesses of 13 were off by 18%, and the densities of 18 by 19%, both mostly too small. The energies are unchecked. A second, harder search of 55 random layers found a packing over 0.1 eV lower for 3 of them, by up to 0.3 eV (16%). It moved their changes of work function, which depend strongly on the packing, by about 0.14 eV (12%) on average, and by up to 1.6 eV. Finer k-points moved 16 layers' energies by at most 0.02 eV (0.3% on average). The layer is a perfect crystal with at most three molecules in its cell, on a flat face. So small a cell can space the heads unevenly, which overstates a layer's crowding. A real layer has disordered chains, domains and pinholes, and may rebuild the face, as thiolates do on Cu, Ag and Au by binding adatoms. The search started from the stated form of the head, with acidic protons free to move, so another form may be lower. No barrier to forming the layer, or to its falling apart, was calculated. The energies leave out the entropy that a gas loses on binding, and any solvent, so they don't by themselves say which density forms. ", "face": {"name": "bare α-Al₂O₃(0001)", "made": "The slab was cut from the bulk crystal, with 4 Al–O₃–Al layers, of which the lowest is held. Its back is bare and relaxed. It keeps the lattice constants of r²SCAN+rVV10, and was relaxed again in each layer's own cell."}, "molecule": {"formula": "C₈H₁₈O₃S", "smiles": "OS(=O)(=O)CCCCCCCC", "R": "octyl"}, "equation": "R–SO₃H → RSO₃* + H*", "notation": "* marks what is on the face, and a negative energy is downhill from the clean face and the gas. The H* is on one of the face's anions. A tilt is from the face's normal, and the thickness runs from the clean face's highest atom to each molecule's highest, both other than H, and is averaged over the cell's molecules. The change of work function is that of the vacuum level over the face, against that under the slab. It leaves out band bending.", "layers": [{"molecules_per_nm²": 5.11, "area_per_molecule_Å²": 19.6, "molecules_in_the_cell": 1, "k_points": "4×4", "energy_of_the_equation_per_molecule_eV": {"rev-vdW-DF2": -2.96, "r²SCAN+rVV10": -3.19, "optB88-vdW": -3.43, "BEEF-vdW": -2.34}, "energy_per_area_in_rev-vdW-DF2_eV_per_nm²": -15.1, "change_of_work_function_eV": {"rev-vdW-DF2": -2.09, "r²SCAN+rVV10": -2.05, "optB88-vdW": -2.1, "BEEF-vdW": -2.01}, "tilt_of_each_tail_degrees": [32], "thickness_Å": 11.7, "gauche_bonds_within_the_cell's_tails": 0, "each_molecule's_bonds_to_the_face_Å": ["O–Al 1.96, O–Al 2.03"], "packings_relaxed_with_the_potential": 217, "DFT's_other_packings_above_it_eV_per_molecule": [0.02, 0.11]}, {"molecules_per_nm²": 3.41, "area_per_molecule_Å²": 29.3, "molecules_in_the_cell": 2, "k_points": "2×4", "energy_of_the_equation_per_molecule_eV": {"rev-vdW-DF2": -3.48, "r²SCAN+rVV10": -3.62, "optB88-vdW": -3.92, "BEEF-vdW": -3.28}, "energy_per_area_in_rev-vdW-DF2_eV_per_nm²": -11.9, "change_of_work_function_eV": {"rev-vdW-DF2": -0.08, "r²SCAN+rVV10": 0.0, "optB88-vdW": -0.07, "BEEF-vdW": -0.01}, "tilt_of_each_tail_degrees": [53, 49], "thickness_Å": 9.6, "gauche_bonds_within_the_cell's_tails": 0, "each_molecule's_bonds_to_the_face_Å": ["O–Al 1.85, O–Al 1.85", "O–Al 1.81"], "packings_relaxed_with_the_potential": 480, "DFT's_other_packings_above_it_eV_per_molecule": [0.04, 0.15, 0.23, 0.3]}, {"molecules_per_nm²": 2.56, "area_per_molecule_Å²": 39.1, "molecules_in_the_cell": 1, "k_points": "2×4", "energy_of_the_equation_per_molecule_eV": {"rev-vdW-DF2": -3.39, "r²SCAN+rVV10": -3.5, "optB88-vdW": -3.82, "BEEF-vdW": -3.2}, "energy_per_area_in_rev-vdW-DF2_eV_per_nm²": -8.7, "change_of_work_function_eV": {"rev-vdW-DF2": -0.32, "r²SCAN+rVV10": -0.28, "optB88-vdW": -0.32, "BEEF-vdW": -0.29}, "tilt_of_each_tail_degrees": [62], "thickness_Å": 7.9, "gauche_bonds_within_the_cell's_tails": 0, "each_molecule's_bonds_to_the_face_Å": ["O–Al 1.87, O–Al 1.88"], "packings_relaxed_with_the_potential": 236, "DFT's_other_packings_above_it_eV_per_molecule": [0.04, 0.08, 0.18]}], "between_the_densities": {"molecules_per_nm²_with_the_lowest_energy_per_molecule": {"rev-vdW-DF2": 3.41, "r²SCAN+rVV10": 3.41, "optB88-vdW": 3.41, "BEEF-vdW": 3.41}, "one_density_is_within_0.05_eV_of_the_lowest_in_every_method": true, "energy_of_each_added_molecule_eV": {"from 2.56 to 3.41 per nm²": {"rev-vdW-DF2": -3.7, "r²SCAN+rVV10": -4.0, "optB88-vdW": -4.2, "BEEF-vdW": -3.5}, "from 3.41 to 5.11 per nm²": {"rev-vdW-DF2": -1.9, "r²SCAN+rVV10": -2.3, "optB88-vdW": -2.5, "BEEF-vdW": -0.5}}, "note": "An added molecule's energy is a small difference between two layers, which magnifies their errors several times."}, "structure_of_one_layer": {"molecules_per_nm²": 5.11, "cell_Å": [[4.491, -1.556, 0.0], [-0.898, 4.668, 0.0], [0.0, 0.0, 42.0]], "atoms_Å": ["Al 0.00 0.00 1.00 held", "O 2.92 -0.97 1.14 held", "O 3.87 1.45 1.14 held", "O 1.30 1.07 1.14 held", "Al 0.90 2.59 2.00 held", "Al 2.69 0.52 2.30", "O 0.61 4.04 3.29", "O -0.22 1.62 3.30", "O 2.30 2.11 3.30", "Al 0.01 0.00 4.18", "Al 0.89 2.58 4.64", "O -0.62 3.25 5.51", "O 1.11 0.93 5.50", "O 2.17 3.61 5.50", "Al 2.72 0.55 6.42", "Al -0.10 0.00 6.79", "O 2.36 1.95 7.64", "O 1.45 -0.52 7.79", "O 4.08 0.01 7.61", "Al 0.88 2.43 8.46", "O 0.64 1.21 9.97", "S -0.41 0.29 10.52", "O -1.73 0.42 9.87", "O 0.06 -1.08 10.60", "C -0.67 0.90 12.18", "C -1.77 0.17 12.92", "C -1.97 0.76 14.32", "C -3.13 0.13 15.10", "C -3.30 0.74 16.49", "C -4.44 0.14 17.30", "C -4.58 0.76 18.69", "C -5.70 0.14 19.53", "H 0.31 0.80 12.68", "H -0.89 1.97 12.05", "H -1.53 -0.90 13.00", "H -2.70 0.25 12.33", "H -2.15 1.85 14.23", "H -1.04 0.66 14.91", "H -2.96 -0.96 15.19", "H -4.06 0.25 14.52", "H -3.46 1.83 16.39", "H -2.36 0.63 17.05", "H -5.39 0.25 16.74", "H -4.28 -0.95 17.40", "H -3.62 0.67 19.22", "H -4.77 1.84 18.58", "H -5.78 0.63 20.51", "H -6.67 0.22 19.02", "H -5.51 -0.93 19.70", "H 1.71 0.08 8.52"]}, "run_times": ["rev-vdW-DF2 relaxation of a molecule in VASP, with the learned potential PET-MAD-S choosing the steps, 2 runs (30 atoms): 287 to 395 s each on 32 vCPUs (AMD EPYC).", "single points of a molecule in VASP, in rev-vdW-DF2, optB88-vdW, BEEF-vdW (30 atoms): 355 s on 32 vCPUs (AMD EPYC).", "single points of a molecule in VASP, in r²SCAN+rVV10 (30 atoms): 346 s on 32 vCPUs (AMD EPYC).", "search over packings with the learned potential PET-MAD-S and D3, 12 runs (32 to 70 atoms): 151 to 578 s each on 16 vCPUs (AMD EPYC, Intel Xeon).", "rev-vdW-DF2 relaxation in VASP, with the learned potential PET-MAD-S choosing the steps, 7 runs (20 to 50 atoms): 443 to 1,045 s each on 16 vCPUs (AMD EPYC).", "single points in VASP, in rev-vdW-DF2, optB88-vdW, BEEF-vdW, 3 runs (20 to 50 atoms): 427 to 728 s each on 16 vCPUs (AMD EPYC).", "single points in VASP, in r²SCAN+rVV10, 6 runs (20 to 120 atoms): 375 to 1,060 s each on 32 vCPUs (AMD EPYC).", "single points in VASP, in rev-vdW-DF2, with spin (50 atoms): 420 s on 16 vCPUs (AMD EPYC).", "search over packings with the learned potential PET-MAD-S and D3, 6 runs (84 to 120 atoms): 576 to 1,277 s each on 32 vCPUs (AMD EPYC, Intel Xeon).", "rev-vdW-DF2 relaxation in VASP, with the learned potential PET-MAD-S choosing the steps, 12 runs (60 to 120 atoms): 518 to 1,707 s each on 32 vCPUs (AMD EPYC, Intel Xeon).", "single points in VASP, in rev-vdW-DF2, optB88-vdW, BEEF-vdW, 3 runs (60 to 120 atoms): 681 to 1,083 s each on 32 vCPUs (AMD EPYC, Intel Xeon).", "single points in VASP, in rev-vdW-DF2, with spin, 2 runs (70 to 120 atoms): 403 to 730 s each on 32 vCPUs (AMD EPYC, Intel Xeon)."]}